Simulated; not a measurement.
{"subject": "Segregation of O to the Σ9 (114)[1-10] symmetric tilt boundary of Rh (fcc)", "series": ["Guests at the Σ9 (114)[1-10] symmetric tilt boundary of Rh (fcc), in which the guest changes", "O at the grain boundaries of Rh (fcc), in which the boundary changes", "O at the Σ9 (114)[1-10] symmetric tilt boundary of fcc metals, in which the host changes"], "method": "Plane-wave PAW r²SCAN, at a cutoff of 540 eV, with no spin–orbit coupling, zero-point energy or entropy. The periodic cell has 216 sites and one guest for every 1.23 nm² of the boundary, 10.7 Å from its images. Its size is fixed, and its second boundary, whose atoms are held, is 12.3 Å away. The learned potential PET-MAD proposed forms at the boundary from 64 starts. r²SCAN relaxed 7 of those forms, mostly the likeliest to be lowest. The perfect crystal, in a cell of 108 sites, was searched likewise. The starts had the guest both on sites and in holes, and an atom that it replaces goes to the perfect crystal. A guest beside a vacancy wasn't tried, and a large one may lie lower there. Relaxations ran to 0.015 eV/Å, looser than the program's default, on 4 k-points with a Gaussian smearing of 0.25 eV. Each energy is a single point on 20 k-points, at a smearing of 0.15 eV, with a search for lower electronic states, extrapolated to no smearing. In those the program solves a few k-points and interpolates to the rest, which isn't its default, and the search's trials take a coarser mesh. The other cells' meshes are about as dense. The other methods are such single points on r²SCAN's lowest structures, scaled to their own volume of Rh: PBEsol (510 eV, lengths × 0.9943) and RPBE (510 eV, lengths × 1.0142). Neighbours are an element's atoms up to 1.25 times as far as its nearest. A segregation energy is a form's energy less that of the guest's lowest form in the perfect crystal, so a negative one means that the boundary binds it. Whether the guest would dissolve or precipitate isn't tested.", "known_errors": "In our tests on 14 cases in metals, twice the area moved the lowest segregation energy by 0.04 eV on average (6% of the mean size, and at most 0.20 eV), and the change in the work of separation by 0.05 eV on average (5% of the mean size, and at most 0.39 eV). Harder searches on other potentials found a form over 0.05 eV lower, in the bulk or at the boundary, in none of 40 random cases, and on the faces in 1 of 40.", "lab_check": "This sort missed its lab check, of segregation energies in metals. Differences between guests' enthalpies in one metal were off by 0.43 eV, or 139% of their measured size. The median of three of our higher-energy boundaries stood for a polycrystal. Ours is the lowest site's energy at 0 K, while a measurement is made hot, and averages over many sites.", "clean_boundary": {"method": "r²SCAN", "crystal": "fcc", "sigma": 9, "disorientation_deg": 38.94, "energy_J_m2": 1.258, "excess_volume_A": 0.16, "work_of_separation_J_m2": 4.35, "roomiest_hole_radius_A": 2.01, "roomiest_hole_radius_in_the_bulk_A": 1.9, "repeat_in_coincidence_cells": 1, "found_by": "A search of 1,774 trials on interatomic potentials, ranked by the learned PET-MAD, varied the grains' slide, the boundary's number of atoms and its repeat, at the crystal's composition. r²SCAN relaxed the lowest candidates, and this is the lowest of those that ended soundly, or the simplest that ties with it. Another form lies within 3% of its energy."}, "in_the_perfect_crystal": [{"form": "interstitial", "r²SCAN": {"nearest_site_of_the_clean_cell_A": 1.64, "guest_to_neighbours_A": {"Rh": [1.91, 1.91, 1.91, 1.91]}, "guest_Voronoi_volume_A3": 10.2, "largest_move_of_the_host_A": 0.26, "guest_Bader_charge_e": -0.87}}, {"form": "in place of Rh", "r²SCAN": {"site_without_the_guest": {"neighbours": "12 Rh at a mean 2.69 Å", "Voronoi_volume_A3": 13.7}, "guest_off_that_site_A": 1.05, "guest_to_neighbours_A": {"Rh": [1.97, 1.97, 1.97]}, "guest_Voronoi_volume_A3": 12.9, "largest_move_of_the_host_A": 0.07, "guest_Bader_charge_e": -0.8, "above_the_lowest_eV": 0.29}}], "at_the_boundary": [{"form": "interstitial, 3.1 Å from the plane", "such_places_per_nm2": 6.53, "r²SCAN": {"nearest_site_of_the_clean_cell_A": 1.62, "guest_to_neighbours_A": {"Rh": [1.94, 1.94, 1.96, 1.97]}, "guest_Voronoi_volume_A3": 10.8, "largest_move_of_the_host_A": 0.35, "guest_Bader_charge_e": -0.86, "segregation_energy_eV": -1.24}}, {"form": "interstitial, 1.3 Å from the plane", "such_places_per_nm2": 6.53, "r²SCAN": {"nearest_site_of_the_clean_cell_A": 1.65, "guest_to_neighbours_A": {"Rh": [1.95, 1.95, 2.07, 2.1]}, "guest_Voronoi_volume_A3": 10.6, "largest_move_of_the_host_A": 0.32, "guest_Bader_charge_e": -0.88, "segregation_energy_eV": -1.03}}, {"form": "interstitial, 2.8 Å from the plane", "such_places_per_nm2": 6.53, "r²SCAN": {"nearest_site_of_the_clean_cell_A": 1.58, "guest_to_neighbours_A": {"Rh": [1.95, 1.95, 1.95, 1.97]}, "guest_Voronoi_volume_A3": 10.7, "largest_move_of_the_host_A": 0.41, "guest_Bader_charge_e": -0.87, "segregation_energy_eV": -1.03}}, {"form": "interstitial, 3.5 Å from the plane", "such_places_per_nm2": 6.53, "r²SCAN": {"nearest_site_of_the_clean_cell_A": 1.53, "guest_to_neighbours_A": {"Rh": [1.94, 1.95, 1.95, 1.96]}, "guest_Voronoi_volume_A3": 10.7, "largest_move_of_the_host_A": 0.45, "guest_Bader_charge_e": -0.87, "segregation_energy_eV": -0.98}}, {"form": "interstitial, 0.7 Å from the plane", "such_places_per_nm2": 6.53, "r²SCAN": {"nearest_site_of_the_clean_cell_A": 1.58, "guest_to_neighbours_A": {"Rh": [1.94, 1.96, 1.96, 1.97]}, "guest_Voronoi_volume_A3": 10.4, "largest_move_of_the_host_A": 0.37, "guest_Bader_charge_e": -0.88, "segregation_energy_eV": -0.75}}, {"form": "interstitial, 1.9 Å from the plane", "such_places_per_nm2": 6.53, "r²SCAN": {"nearest_site_of_the_clean_cell_A": 1.58, "guest_to_neighbours_A": {"Rh": [1.94, 1.96, 1.96, 1.97]}, "guest_Voronoi_volume_A3": 10.7, "largest_move_of_the_host_A": 0.37, "guest_Bader_charge_e": -0.88, "segregation_energy_eV": -0.72}}], "lowest_form": {"segregation_energy_eV": {"r²SCAN": -1.24, "PBEsol": -1.3, "RPBE": -1.13}, "agreement": "The methods agree on the sign. In r²SCAN, PBEsol and RPBE the boundary binds the guest. They span 0.17 eV, or 13% of the largest."}, "cohesion": {"method": "The cell is parted at the weakest cut that was found for the clean boundary (others may be as weak) by 13 Å of vacuum, with a dipole correction, and relaxed. The change in the work of separation is the guest's energy on the faces less that in its lowest form at the boundary (Rice and Wang's measure), so a positive one strengthens it and a negative one embrittles it. This is ideal brittle parting, with no plasticity, and it matters only as far as the guest gathers there. r²SCAN relaxed 6 of the potential's forms on the faces.", "lab_check": "This sort passed its lab check, of the sign of a guest's effect on cohesion in metals. Most of those measurements are loose, and the size of the change is unchecked.", "doubts": ["Some of these results are doubtful; see the notes after them."], "with_the_guest_in_its_lowest_form_on_or_just_under_either_face": {"form": "added, in the outermost plane of a face", "r²SCAN": {"guest_to_neighbours_A": {"Rh": [1.96, 1.96, 1.98]}, "largest_move_of_the_host_A": 0.19, "guest_Bader_charge_e": -0.82, "change_in_work_function_eV": 0.05, "segregation_energy_eV": -3.34}, "change_in_work_of_separation_eV_per_guest": {"r²SCAN": -2.11, "PBEsol": -2.34, "RPBE": -2.18}, "at_this_coverage": {"r²SCAN": {"J_m2": -0.28, "percent_of_the_clean_work": -6.3}}, "agreement": "The methods agree on the sign. In r²SCAN, PBEsol and RPBE it lowers the work of separation of the boundary. They span 0.23 eV, or 10% of the largest."}, "with_the_guest_left_where_that_cut_finds_it": "That cut misses the guest, which stays 1.8 Å under a face.", "notes_on_the_results": {"doubts": ["In r²SCAN, on the faces, the cell without the guest is magnetic, which may be an artefact.", "So its faces are metastable, and the value of a guest that disturbs them is unsure by up to about 0.5 eV."]}}, "structure": {"about": "The lowest form at the boundary, relaxed in r²SCAN, in Å, from the guest outwards. The boundary is normal to z.", "cell": [[10.75, 0.0, 0.0], [5.375, 11.402, 0.0], [0.0, 0.0, 24.504]], "atoms": "O 0.00 0.00 0.00; Rh -1.51 -0.34 1.16; Rh 1.51 -0.34 1.16; Rh 0.00 1.76 -0.87; Rh 0.00 -0.97 -1.72; Rh -1.35 -2.77 -0.26; Rh 1.35 -2.77 -0.26; Rh -1.35 2.47 1.36; Rh 1.35 2.47 1.36; Rh 2.70 1.59 -0.78; Rh -2.70 1.60 -0.78; Rh 2.69 -0.87 -1.59; Rh -2.69 -0.87 -1.59; Rh 0.00 1.07 3.09; Rh 0.00 -2.54 2.08; Rh 1.37 1.02 -3.08; Rh -1.37 1.02 -3.08; Rh 1.34 -1.11 3.78; Rh -4.07 -0.26 0.85; Rh -1.34 -1.11 3.78; Rh 4.07 -0.26 0.85; Rh 0.00 4.22 -0.11; Rh 2.70 1.07 3.09; Rh -2.70 1.07 3.09; Rh 2.71 -2.54 2.07; Rh -2.71 -2.54 2.08; Rh 0.00 -3.40 -2.56; Rh -1.35 -1.47 -3.87; Rh 1.35 -1.47 -3.87; Rh 1.35 3.51 -2.27; Rh -1.35 3.51 -2.27; Rh 0.00 -4.78 0.85; Rh 4.03 -2.76 -0.27; Rh -4.03 -2.76 -0.27; Rh 4.03 2.47 1.35; Rh -4.03 2.47 1.35; Rh 2.69 4.19 -0.12; Rh -2.69 4.19 -0.12; Rh 2.68 -3.37 -2.54; Rh -2.68 -3.37 -2.54; Rh 4.04 1.01 -3.05; Rh -4.04 1.01 -3.05; Rh 0.00 4.56 2.42; Rh 0.00 0.43 -5.34; Rh 0.00 2.89 -4.53; Rh 1.34 3.26 4.20; Rh -1.35 3.26 4.20; Rh -2.69 -4.78 0.86; Rh 2.69 -4.78 0.86; Rh 1.35 0.95 5.37; Rh -1.35 0.95 5.37; Rh 4.04 -1.10 3.75; Rh -4.04 -1.10 3.75; Rh 1.34 -5.31 -1.35; Rh -1.34 -5.31 -1.35; Rh 5.37 1.59 -0.77; Rh -5.37 -0.87 -1.56; Rh -4.04 -1.47 -3.85; Rh 4.04 -1.47 -3.85; Rh 4.03 3.49 -2.25; Rh 0.00 -3.21 4.83; Rh 2.69 4.56 2.42; Rh -2.69 4.56 2.42; Rh 1.35 -4.72 3.18; Rh -1.35 -4.72 3.18; Rh 2.69 0.43 -5.33; Rh -2.69 0.43 -5.34; Rh 2.69 2.89 -4.53; Rh -2.69 2.89 -4.53; Rh -5.38 -2.48 2.03; Rh 5.37 1.05 3.05; Rh 0.00 -2.18 -5.98; Rh 2.69 -3.21 4.82; Rh -2.69 -3.21 4.82; Rh 1.34 -4.07 -4.74; Rh -1.34 -4.07 -4.74; Rh 0.00 5.40 -3.55; Rh 1.34 -1.49 6.31; Rh -1.34 -1.49 6.31; Rh 4.03 3.26 4.20; Rh 4.04 0.95 5.36; Rh -4.04 0.95 5.36; Rh -4.03 -5.30 -1.35; Rh 5.37 4.19 -0.12; Rh -5.38 -3.36 -2.53; Rh -2.70 -2.18 -5.98; Rh 2.70 -2.18 -5.98; Rh -4.04 -4.72 3.18; Rh 2.69 5.40 -3.55; Rh -2.69 5.40 -3.55; Rh 0.00 2.95 6.49; Rh -5.37 -4.77 0.86; Rh -4.03 -4.07 -4.72; Rh -1.34 2.29 -6.95; Rh 1.34 2.29 -6.95; Rh 5.37 4.56 2.42; Rh 0.00 0.40 7.55; Rh 1.34 -0.46 -7.44; Rh -1.34 -0.46 -7.44; Rh 5.37 0.43 -5.33; Rh 5.37 2.88 -4.53; Rh 2.69 2.95 6.48; Rh -2.69 2.95 6.49; Rh 4.03 -1.49 6.29; Rh -4.03 -1.49 6.29; Rh 0.00 5.45 5.35; Rh -1.34 4.79 -5.80; Rh 1.34 4.79 -5.80; Rh -5.38 -3.21 4.81; Rh 6.72 3.49 -2.25; Rh 2.69 0.40 7.55; Rh -2.69 0.40 7.55; Rh -2.69 5.45 5.34; Rh 2.69 5.45 5.34; Rh 1.35 -4.09 6.94; Rh -1.34 -4.09 6.94; Rh -5.38 -2.18 -5.97; Rh 0.00 -4.62 -6.93; Rh 4.03 2.28 -6.95; Rh -4.03 2.28 -6.94; Rh 5.37 5.38 -3.54; Rh 4.03 -0.46 -7.44; Rh -4.03 -0.46 -7.44; Rh 4.03 4.79 -5.80; Rh 6.71 3.26 4.20; Rh -6.72 -5.30 -1.35; Rh 0.00 -2.21 8.43; Rh 2.69 -4.62 -6.93; Rh -2.69 -4.62 -6.93; Rh -6.71 -4.72 3.18; Rh 0.00 -2.56 -8.51; Rh 5.37 2.95 6.48; Rh -4.03 -4.10 6.94; Rh 2.69 -2.21 8.43; Rh -2.69 -2.21 8.43; Rh 1.34 2.34 8.73; Rh -1.35 2.34 8.73; Rh 0.00 1.00 -9.10; Rh -6.72 -4.07 -4.72; Rh 1.34 4.85 7.76; Rh -1.35 4.85 7.76; Rh 0.00 4.49 -8.09; Rh 5.37 0.40 7.55; Rh 2.69 -2.56 -8.51; Rh -2.69 -2.56 -8.51; Rh 5.38 5.46 5.35; Rh 2.69 1.00 -9.10; Rh -2.69 1.00 -9.10; Rh 2.69 4.49 -8.09; Rh -2.69 4.49 -8.09; Rh 1.34 -0.31 9.73; Rh -1.35 -0.32 9.73; Rh 4.03 2.35 8.73; Rh -4.03 2.35 8.73; Rh -5.38 -4.61 -6.93; Rh 4.03 4.85 7.75; Rh 6.72 4.79 -5.80; Rh -5.38 -2.21 8.42; Rh 0.00 -4.68 9.22; Rh -5.38 -2.56 -8.51; Rh 1.34 3.14 -9.83; Rh -1.34 3.14 -9.83; Rh 1.34 -1.21 -10.25; Rh -1.34 -1.21 -10.25; Rh 1.34 -4.70 -9.23; Rh -1.34 -4.70 -9.23; Rh -6.72 -4.10 6.94; Rh 4.03 -0.32 9.73; Rh -4.03 -0.32 9.73; Rh 5.37 1.00 -9.10; Rh 2.69 -4.68 9.22; Rh -2.69 -4.68 9.22; Rh 5.37 4.49 -8.09; Rh 0.00 4.25 10.02; Rh 0.00 1.63 10.90; Rh 4.03 3.14 -9.83; Rh 4.03 -1.21 -10.25; Rh -4.03 -1.21 -10.25; Rh -4.03 -4.70 -9.23; Rh 1.34 -2.81 10.70; Rh -1.34 -2.81 10.70; Rh 2.69 4.25 10.02; Rh -2.69 4.25 10.02; Rh 6.72 4.85 7.75; Rh 2.69 1.63 10.90; Rh -2.69 1.63 10.90; Rh 1.34 1.08 -11.40; Rh -1.34 1.08 -11.40; Rh -5.38 -4.68 9.22; Rh 4.03 -2.81 10.70; Rh -4.03 -2.81 10.70; Rh 0.00 -3.42 -11.39; Rh 0.00 -0.92 11.97; Rh 0.00 5.24 -10.90; Rh 5.37 4.25 10.02; Rh 4.03 1.09 -11.40; Rh -4.03 1.08 -11.40; Rh -2.69 -3.42 -11.38; Rh 2.69 -3.42 -11.38; Rh 5.37 1.63 10.90; Rh 2.69 -0.92 11.97; Rh -2.69 -0.92 11.97; Rh 6.72 3.14 -9.83; Rh -6.72 -4.70 -9.23; Rh 2.69 5.24 -10.90; Rh -2.69 5.24 -10.90; Rh 1.34 3.52 12.15; Rh -1.34 3.52 12.15; Rh 1.34 -5.27 11.50; Rh -1.35 -5.27 11.50; Rh -5.38 -3.42 -11.38; Rh -5.38 -0.92 11.97; Rh 5.37 5.24 -10.90; Rh 4.03 3.52 12.14; Rh -4.03 -5.27 11.50; Rh 6.72 3.52 12.14; Rh -6.72 -5.27 11.50"}, "run_times": ["relaxations with the learned potential PET-MAD, which propose the guest's sites, 3 runs (108 to 216 atoms): 64 to 624 s each on 16 vCPUs (AMD EPYC, Intel Xeon).", "r²SCAN relaxation, 4 runs (108 to 109 atoms): 141 to 276 s each on 8 vCPUs (AMD EPYC).", "r²SCAN single point, with a search for lower electronic states, in the DFT code, 2 runs (108 to 109 atoms): 40 to 45 s each on one H100.", "r²SCAN single point, with a search for lower electronic states, in the DFT code, 12 runs (108 to 217 atoms): 40 to 417 s each on one H200.", "PBEsol stresses of the perfect crystal, for its lattice, in the DFT code (1 atoms): 6 s on 16 vCPUs (AMD EPYC).", "PBEsol single point, with a search for lower electronic states, in the DFT code, 7 runs (108 to 217 atoms): 24 to 88 s each on one H200.", "RPBE stresses of the perfect crystal, for its lattice, in the DFT code (1 atoms): 5 s on 16 vCPUs (AMD EPYC).", "RPBE single point, with a search for lower electronic states, in the DFT code, 6 runs (109 to 217 atoms): 27 to 90 s each on one H200.", "RPBE single point, with a search for lower electronic states, in the DFT code (108 atoms): 22 s on one H100.", "r²SCAN relaxation, 10 runs (216 to 217 atoms): 22 to 189 s each on one H200.", "r²SCAN relaxation, 8 runs (216 to 217 atoms): 458 to 642 s each on 16 vCPUs (AMD EPYC, Intel Xeon)."]}